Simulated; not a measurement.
{"material": "P-4m2 Si₃Ge(112) [diamond structure (110)] on Pbam Bi₂Al₄O₉(010)", "family": "junctions of semiconductors and insulators", "design": {"substrate": "Bi2Al4O9", "film": "Si3Ge", "fit": 1}, "method": "One abrupt interface between two stoichiometric slabs in vacuum, at 0 K, with the film strained to the substrate. Indices are on the axes of each space group's standard setting. Each crystal was relaxed beforehand in r²SCAN+rVV10 in VASP. The learned potential PET-MAD ranked its faces and endings, and with D3 chose the arrangement, and but for magnetic metals and some other magnets set the film's thinning and inner displacements and each slab's far face, which DFT holds as they are. r²SCAN+rVV10 in our DFT code (PAW, 480 eV, dipole correction) relaxed up to 6 Å on each side of the interface, and the same atoms of each slab alone, for up to three pairs of endings. The values are those of the pair with the highest work of separation less the cost of its two cuts, which is the potential's less what the bare slabs gain in DFT. Band edges are those of the unstrained bulk crystals in HSE06, plus any spin–orbit shift from r²SCAN in VASP, lined up by the atoms' potentials in each slab's middle, and followed to the interface along any field there.", "check_against_measurements": {"summary": "The valence offsets were compared with published measurements on 103 pairs, whatever face was measured, and the conduction offsets on 40, many of them derived from measured gaps. They were 0.91 and 0.93 eV off (root mean square). Half of the valence offsets were within 0.38 eV, but 19 missed by over 1 eV, and the worst by 3.9 eV. Sorted afterwards, those with a face that is said to be made neutral by a partly filled plane, or with a warning of a field, did no better than predicting no change, and those with a gap of over 6 eV were about 1.2 eV off. The work and the dipole are unchecked. About a fifth of the library was added after this comparison: most of its magnets, ordered alloys and semimetals, every crystal of over 24 atoms, and those with Pr, Nd or a noble gas.", "properties": {"valence offset": {"bar": "missed, with a mean error in a change of 0.92 eV, against a bar of 0.35 and 1.76 for predicting no change", "least_change_taken_as_resolved": "0.95 eV"}, "conduction offset": {"bar": "missed, with a mean error in a change of 0.70 eV, against a bar of 0.35 and 1.42 for predicting no change", "least_change_taken_as_resolved": "0.95 eV"}}}, "warnings": ["Only those faces of Bi₂Al₄O₉ that have small cells were tried, so it may have one of lower energy.", "Si₃Ge is a small ordered cell, which stands for a crystal whose mixed atoms are usually disordered. Its gap and band edges may differ from a random one's by a few tenths of an eV.", "Nothing tests how far the two crystals would react in time, or whether this interface could be grown. Other faces, endings or oxygen contents can give very different values."], "substrate": {"formula": "Bi2Al4O9", "space_group": "Pbam", "lattice_lengths_A": [7.695, 8.102, 5.677], "face": "(010)", "cells_in_the_ending": 1, "outer_planes_before_relaxing": "Bi, O₂ at 0.3 Å, Al at 1.4 Å, O₂ at 2.1 Å", "on_the_relaxed_bare_face": "each element's outermost atom lies at a depth of 0.0 Å for Bi, 0.3 Å for O and 1.5 Å for Al", "hse06_gap_eV": 3.86, "r2scan_rvv10_gap_without_spin_orbit_coupling_eV": 3.17, "spin_orbit_coupling_included": true, "bare_ionisation_energy_eV": 6.43, "bare_electron_affinity_eV": 2.57}, "film": {"formula": "Si3Ge", "space_group": "P-4m2", "lattice_lengths_A": [3.868, 3.868, 5.496], "face": "(112)", "cells_in_the_ending": 1, "outer_planes_before_relaxing": "Si₃Ge, Si₃Ge at 2.0 Å", "on_the_relaxed_bare_face": "each element's outermost atom lies at a depth of 0.0 Å for Ge and 0.3 Å for Si", "note": "The lattice lengths are the unstrained crystal's, and the bare levels the strained film's.", "hse06_gap_eV": 0.82, "r2scan_rvv10_gap_without_spin_orbit_coupling_eV": 0.47, "spin_orbit_coupling_included": true, "bare_ionisation_energy_eV": 5.31, "bare_electron_affinity_eV": 4.48}, "fit": "1 cell of Si₃Ge(112) on 1 of Bi₂Al₄O₉(010), with [1-10] along [001], in 43.7 Å² and 127 atoms; the film is strained by +3.8% and −0.8% in the plane and −1.1% along its normal", "values": {"valence_offset_eV": 2.99, "conduction_offset_eV": -0.04, "work_of_separation_J_per_m2": 1.34, "shortest_distance_across_A": 1.65, "interface_dipole_eV": 1.87, "alignment": "between types I and II, as the two conduction edges are nearly level"}, "standard_errors": {}, "definitions": {"valence_offset_eV": "The film's valence edge less the substrate's.", "conduction_offset_eV": "The film's conduction edge less the substrate's.", "work_of_separation_J_per_m2": "The energy to part the interface into two relaxed slabs, with the film still strained.", "shortest_distance_across_A": "The shortest distance between an atom of the substrate and one of the film.", "interface_dipole_eV": "How far joining raises the film's levels against the substrate's, from where a common vacuum level puts them."}, "search": ["the learned potential PET-MAD, with D3's dispersion, relaxed 32 placings, and has a work of separation of 1.39 J/m² for this one", "Bi₂Al₄O₉ ends, before relaxing and in one cell of its face, in Bi, O₂ at 0.3 Å, Al at 1.4 Å, O₂ at 2.1 Å", "Si₃Ge ends, before relaxing and in one cell of its face, in Si₃Ge, Si₃Ge at 2.0 Å", "Si₃Ge's indices are on its ordered cell's axes, and its (112) is the (110) face of its parent diamond structure", "the far face of Si₃Ge, away from the interface, is capped with hydrogen, which the count of atoms includes"], "other_endings": [], "bonding": "shortest distance across 1.65 Å (Si–O, the film's atom first); contacts within 1.17 times their covalent radii and 0.7 Å of both atoms' shortest: Si–O 4.6 per nm² at 1.65–1.67 Å, Si–Bi 2.3 per nm² at 2.69 Å, Ge–Bi 2.3 per nm² at 2.95 Å", "structure": {"cell_A": [[5.677, 0.0, 0.0], [0.0, 7.695, 0.0], [0.0, 0.0, 60.48]], "symbols": "Bi O O Al O O Al Al O O O Al Bi O O O O Bi Al O O Al Al O O O Al Bi O O O O Bi Al O O Al Al O O O Al Bi O O O O Bi Al O O Al Al O O O Al Bi O O O O Bi Al O O Al Al O O O Al O O Bi Si Ge Si Si Si Ge Si Si Si Ge Si Si Si Ge Si Si Si Ge Si Si Si Ge Si Si Si Ge Si Si Si Ge Si Si Si Ge Si Si Si Ge Si Si Si Ge Si Si Si Ge Si Si H H H H", "substrate_atoms": 75, "positions_from_the_learned_potential_A": [[5.57, 1.95, 7.75], [1.67, 2.85, 7.99], [4.44, 3.17, 8.92], [2.82, 2.62, 9.28], [2.89, 0.83, 9.57], [0.07, 0.73, 9.5], [4.26, 7.64, 10.44], [1.49, 7.62, 10.43], [2.35, 3.44, 10.75], [0.03, 6.53, 10.89], [2.86, 6.43, 10.81], [2.77, 4.88, 11.65], [0.13, 2.69, 11.63], [1.45, 0.92, 11.99], [4.27, 0.93, 11.98], [4.23, 4.78, 12.68], [1.39, 4.86, 12.77], [5.62, 6.42, 13.03], [2.87, 1.15, 13.06], [2.83, 2.78, 13.69], [0.0, 2.75, 13.82], [1.48, 3.85, 14.38], [4.2, 3.85, 14.38], [2.84, 0.0, 14.38], [0.0, 4.95, 14.93], [2.84, 4.91, 15.08], [2.84, 6.55, 15.69], [0.0, 1.28, 15.71], [1.42, 2.87, 16.05], [4.26, 2.87, 16.05], [4.26, 6.72, 16.76], [1.42, 6.72, 16.76], [0.0, 5.13, 17.09], [2.84, 2.7, 17.11], [2.84, 1.06, 17.72], [0.0, 1.1, 17.87], [4.2, 0.0, 18.43], [1.48, 0.0, 18.43], [2.84, 3.85, 18.43], [0.0, 6.59, 18.98], [2.84, 6.64, 19.13], [2.84, 4.99, 19.74], [0.0, 2.56, 19.76], [1.42, 0.97, 20.1], [4.26, 0.97, 20.1], [4.26, 4.82, 20.81], [1.42, 4.82, 20.81], [0.0, 6.41, 21.14], [2.84, 1.14, 21.16], [2.84, 2.79, 21.77], [0.0, 2.75, 21.92], [1.48, 3.85, 22.48], [4.2, 3.85, 22.48], [2.84, 0.0, 22.48], [5.67, 4.93, 23.08], [2.84, 4.9, 23.17], [2.81, 6.53, 23.76], [0.04, 1.31, 23.81], [1.44, 2.91, 24.2], [4.28, 2.87, 24.14], [4.22, 6.7, 24.85], [1.4, 6.7, 24.84], [5.58, 4.99, 25.21], [2.89, 2.79, 25.26], [2.82, 1.18, 26.01], [5.65, 1.13, 25.96], [4.19, 0.0, 26.37], [1.42, 7.69, 26.37], [3.17, 4.13, 26.33], [5.65, 6.84, 27.24], [2.77, 6.78, 27.27], [2.88, 5.05, 27.77], [4.13, 5.18, 29.05], [1.64, 4.2, 28.77], [5.45, 7.35, 29.36], [5.0, 5.41, 51.48], [0.66, 7.37, 51.45], [0.66, 3.49, 51.44], [4.94, 1.6, 51.44], [2.13, 3.49, 49.6], [3.52, 5.44, 49.6], [3.52, 1.58, 49.57], [2.11, 7.38, 49.56], [4.95, 1.56, 47.68], [0.68, 3.52, 47.68], [0.69, 7.36, 47.66], [4.95, 5.46, 47.66], [2.11, 7.32, 45.77], [3.51, 1.59, 45.76], [3.54, 5.44, 45.76], [2.11, 3.55, 45.75], [4.95, 5.41, 43.85], [0.67, 7.37, 43.84], [0.7, 3.52, 43.84], [4.95, 1.64, 43.83], [2.11, 3.5, 41.93], [3.51, 5.46, 41.92], [3.54, 1.61, 41.92], [2.11, 7.42, 41.91], [4.95, 1.58, 40.01], [0.67, 3.54, 40.0], [0.7, 7.39, 40.0], [4.95, 5.5, 39.99], [2.11, 7.36, 38.09], [3.51, 1.63, 38.08], [3.54, 5.47, 38.08], [2.11, 3.59, 38.07], [4.95, 5.45, 36.18], [0.67, 7.41, 36.17], [0.7, 3.56, 36.17], [4.95, 1.67, 36.16], [2.08, 3.52, 34.21], [3.52, 5.46, 34.24], [3.53, 1.66, 34.26], [2.15, 7.44, 34.29], [4.89, 1.61, 32.34], [0.66, 3.5, 32.22], [0.71, 7.45, 32.46], [5.03, 5.51, 32.36], [2.17, 7.45, 30.61], [3.56, 1.68, 30.3], [3.5, 5.44, 30.58], [2.09, 3.65, 30.26], [4.18, 5.41, 52.73], [1.51, 7.4, 52.73], [1.46, 3.46, 52.71], [4.13, 1.61, 52.7]], "relaxed_positions_A": [[5.57, 1.95, 7.75], [1.67, 2.85, 7.99], [4.44, 3.17, 8.92], [2.82, 2.62, 9.28], [2.89, 0.83, 9.57], [0.07, 0.73, 9.5], [4.26, 7.64, 10.44], [1.49, 7.62, 10.43], [2.35, 3.44, 10.75], [0.03, 6.53, 10.89], [2.86, 6.43, 10.81], [2.77, 4.88, 11.65], [0.13, 2.69, 11.63], [1.45, 0.92, 11.99], [4.27, 0.93, 11.98], [4.23, 4.78, 12.68], [1.39, 4.86, 12.77], [5.62, 6.42, 13.03], [2.87, 1.15, 13.06], [2.83, 2.78, 13.69], [0.0, 2.75, 13.82], [1.48, 3.85, 14.38], [4.2, 3.85, 14.38], [2.84, 0.0, 14.38], [0.0, 4.95, 14.93], [2.84, 4.91, 15.08], [2.84, 6.55, 15.69], [0.0, 1.28, 15.71], [1.42, 2.87, 16.05], [4.26, 2.87, 16.05], [4.26, 6.72, 16.76], [1.42, 6.72, 16.76], [0.0, 5.13, 17.09], [2.84, 2.7, 17.11], [2.84, 1.06, 17.72], [0.0, 1.1, 17.87], [4.2, 0.0, 18.43], [1.48, 0.0, 18.43], [2.84, 3.85, 18.43], [0.0, 6.59, 18.98], [2.84, 6.64, 19.13], [2.84, 4.99, 19.74], [0.0, 2.56, 19.76], [1.42, 0.97, 20.1], [4.26, 0.97, 20.1], [4.26, 4.82, 20.81], [1.42, 4.82, 20.81], [0.0, 6.41, 21.14], [2.84, 1.14, 21.16], [2.84, 2.79, 21.77], [0.0, 2.75, 21.92], [1.48, 3.85, 22.48], [4.2, 3.85, 22.48], [2.84, 0.0, 22.48], [5.66, 4.94, 23.08], [2.84, 4.9, 23.16], [2.8, 6.53, 23.77], [0.04, 1.31, 23.84], [1.45, 2.91, 24.19], [4.27, 2.87, 24.13], [4.22, 6.73, 24.84], [1.39, 6.72, 24.84], [5.57, 5.04, 25.23], [2.89, 2.8, 25.25], [2.81, 1.19, 26.01], [5.65, 1.15, 25.98], [4.19, 0.01, 26.4], [1.42, 7.69, 26.39], [3.2, 4.17, 26.28], [5.64, 6.81, 27.2], [2.78, 6.78, 27.25], [2.89, 5.04, 27.76], [4.14, 5.13, 29.01], [1.64, 4.16, 28.71], [5.53, 7.3, 29.38], [5.05, 5.43, 51.43], [0.71, 7.39, 51.41], [0.72, 3.51, 51.39], [5.0, 1.62, 51.39], [2.18, 3.51, 49.55], [3.58, 5.46, 49.55], [3.57, 1.6, 49.52], [2.16, 7.4, 49.51], [5.0, 1.58, 47.64], [0.74, 3.54, 47.63], [0.75, 7.38, 47.61], [5.0, 5.48, 47.61], [2.16, 7.34, 45.72], [3.57, 1.61, 45.71], [3.59, 5.46, 45.71], [2.16, 3.57, 45.7], [5.0, 5.43, 43.8], [0.73, 7.39, 43.79], [0.76, 3.54, 43.79], [5.0, 1.66, 43.78], [2.16, 3.52, 41.88], [3.57, 5.48, 41.87], [3.59, 1.63, 41.87], [2.16, 7.44, 41.86], [5.0, 1.6, 39.96], [0.73, 3.56, 39.95], [0.76, 7.41, 39.95], [5.0, 5.52, 39.94], [2.16, 7.38, 38.04], [3.57, 1.65, 38.03], [3.59, 5.49, 38.04], [2.16, 3.61, 38.02], [5.0, 5.47, 36.13], [0.73, 7.43, 36.12], [0.76, 3.58, 36.12], [5.0, 1.69, 36.11], [2.14, 3.55, 34.16], [3.57, 5.48, 34.19], [3.58, 1.68, 34.21], [2.2, 7.46, 34.23], [4.92, 1.63, 32.27], [0.7, 3.51, 32.18], [0.77, 7.48, 32.38], [5.07, 5.53, 32.3], [2.28, 7.48, 30.52], [3.64, 1.72, 30.2], [3.53, 5.42, 30.54], [2.11, 3.65, 30.21], [4.23, 5.43, 52.68], [1.57, 7.42, 52.68], [1.52, 3.48, 52.66], [4.19, 1.63, 52.65]], "largest_force_eV_per_A": 0.049}, "run_times": ["structure search with the learned potential PET-MAD and D3 (127 atoms): 416 s on 16 vCPUs (AMD EPYC).", "r²SCAN+rVV10 potentials and edges of a bulk crystal in our DFT code, 2 runs (4 to 30 atoms): 4 to 7 s each on 16 vCPUs (AMD EPYC).", "HSE06 band edges of a bulk crystal in our DFT code (30 atoms): 16 s on 60 vCPUs (AMD EPYC).", "HSE06 band edges of a bulk crystal in our DFT code (4 atoms): 7 s on 16 vCPUs (AMD EPYC).", "r²SCAN+rVV10 relaxation of a slab in our DFT code, 3 runs (52 to 127 atoms): 56 to 680 s each on 16 vCPUs (AMD EPYC, Intel Xeon).", "r²SCAN+rVV10 single point of a slab in our DFT code, 3 runs (52 to 127 atoms): 35 to 126 s each on 16 vCPUs (AMD EPYC, Intel Xeon)."]}